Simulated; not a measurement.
{"series": "Local modes of B_Si–P_Si(+1) across hosts", "what_changes": "the host", "about": "These values are gathered from the members' own records, and the series may have further members that aren't given here. A pair of members is compared in the methods that have both. The methods disagree on it if two put it in opposite orders, each by more than any stated margin, and it's otherwise too close to tell if one is within that margin. Signs are counted likewise. A percentage is null where the mean size is within the margin. Agreement between methods doesn't show that they're right.", "quantities": [{"quantity": "the harmonic wavenumber of the highest local vibrational mode of the defect's light atoms and their neighbours, in cm⁻¹", "methods_and_checks": ["Plane-wave PAW DFT in VASP, by finite displacements, in cells of 64 to 224 sites. Each method relaxes the defect itself, on one fixed lattice. A mode counts as local only outside the host's phonon bands, so a defect with none may still vibrate faster than one whose mode lies in a gap between them. Another method's value is for the mode that is highest in r²SCAN, though it may not be that method's own highest. It's r²SCAN's value times their ratio, which may be from a smaller cell or fewer k-points. A small v is a vacancy. For modes of heavier atoms, r²SCAN passed a check against 45 measured lines in semiconductors, with none in an oxide. It found no mode for one. Its harmonic values of the rest were 2.0% off on average and 9% at worst, and its changes between defects in one host were 8% off, with the right sign in 269 of the 270 that were over 3%. HSE06 was about 2% off, and PBEsol and RPBE 3 to 4% too low."], "members": [{"member": "α-quartz SiO₂", "note": "In r²SCAN it lies in the gap between the host's phonon bands, from 861 to 1062 cm⁻¹. The light atom with the largest share is B (16%), which is nearest to O at 1.43 Å and O at 1.44 Å.", "r²SCAN": 1000.0, "PBEsol": 1013.0, "RPBE": 976.0}, {"member": "β-Si₃N₄", "note": "In r²SCAN it lies in the gap between the host's phonon bands, from 735 to 854 cm⁻¹. It's mostly a motion of the atoms about the light ones.", "r²SCAN": 818.0, "HSE06": 823.0, "PBEsol": 818.0, "RPBE": 823.0}], "agreement": {"margin": 10.0, "all methods": {"on_each_member's_sign": {"agree": 2, "disagree": 0}, "on_each_pair's_order": {"agree": 1, "disagree": 0}}, "PBEsol against r²SCAN": {"on_each_member's_sign": {"agree": 2, "disagree": 0}, "on_each_pair's_order": {"agree": 1, "disagree": 0}, "mean_difference": 6.5, "mean_absolute_difference_as_percent_of_the_mean_size": 0.7, "mean_absolute_difference_in_changes_between_members_as_percent_of_their_mean_size": 7.1}, "RPBE against r²SCAN": {"on_each_member's_sign": {"agree": 2, "disagree": 0}, "on_each_pair's_order": {"agree": 1, "disagree": 0}, "mean_difference": -9.5, "mean_absolute_difference_as_percent_of_the_mean_size": 1.6, "mean_absolute_difference_in_changes_between_members_as_percent_of_their_mean_size": 15.9}}}]}